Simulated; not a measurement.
{"property": "local vibrational modes of a defect", "host": "α-Al₂O₃", "formula": "Al2O3", "defect": "C on a site of Al", "symbol": "C_Al", "charge": "0", "space_group_of_the_host": "R-3c", "series": ["Local modes of an atom on a site of Al in α-Al₂O₃", "Local modes of C_Al in α-Al₂O₃, by charge", "Local modes of C_Al(0) across hosts"], "method": "Every value is calculated by DFT, and not measured, in the plane-wave PAW program VASP 6.6.1, and is in the meta-GGA r²SCAN unless it's under another method's name. The cell has 80 sites, on the lattice of r²SCAN in our DFT code, with one mean-value k-point, a cutoff of 500 eV and the PAW files Al, C_GW_new and O_GW_new. Each run began with a rough one in PBEsol. The form and spin that it starts from were the lowest at this charge in HSE06, in a search of many sites, shapes and spins in our DFT code, on an earlier build, in which this charge is stable for some Fermi levels. That leaves out states whose carrier spreads into the host's bands. Such a search misses a lower form in about 4% of cases. r²SCAN relaxed that start, and moved the light atom (C#1) by ±0.02 Å along three axes. The other force constants began as the perfect supercell's in r²SCAN, with guessed springs for new bonds. Those that a local mode needs were then calculated, by further moves along it, until at least 95% of it lay along calculated moves. That analysis is by our own code. To compare methods, the screened hybrid HSE06 and the GGAs PBEsol and RPBE were each set to relax the defect in that cell, and to move it there along the highest of those modes, up to three (only the highest of a degenerate set), allowing for a small change in their shape. All keep that one lattice. Each method's own would change its values. There is no dispersion term, spin–orbit coupling, temperature or zero-point expansion of the lattice.", "lab_check": "For modes of heavier atoms, r²SCAN passed a check against 45 measured lines in semiconductors, with none in an oxide. It found no mode for one. Its harmonic values of the rest were 2.0% off on average and 9% at worst, and its changes between defects in one host were 8% off, with the right sign in 269 of the 270 that were over 3%. HSE06 was about 2% off, and PBEsol and RPBE 3 to 4% too low. Over both H and heavier atoms, 45 isotope shifts were 4.6% off. Most of the measured lines were read in abstracts, reviews and tables, and no mode in a gap of the host's bands was among them.", "known_error": "In 95 defects in oxides, nitrides and other crystals with wide gaps, a cell of about twice this size changed local modes by 0.5% on average and 2.6% at most, but for one that relaxed otherwise. A 2×2×2 k-mesh changed those of about 120 defects by 0.2% on average and 3% at most. Harder PAW files at 950 eV changed 115 defects' modes by 0.5% on average and 7% at most. Moving every atom changed three defects' by at most 0.2%. A mode near a band's edge can count as local in one cell and not in another, and one can be missed if it's weakly localised, above all in a gap, or if it lies mostly on a displaced neighbour. Under 1,000 cm⁻¹ HSE06's values, which come from its forces, are now and then rough. ", "definitions": "A local mode here lies outside the perfect crystal's phonon bands (over 1% above their top, or in a gap and 2.5% clear of them), and has at least 30% of its kinetic energy on the light atoms and their neighbours. The defect's other atoms may have modes of their own, which are given apart, and only where they were calculated and lie over 2% above the bands. The point group is that of the atoms within about 3 Å of the defect, to 0.05 Å. Modes that it makes degenerate are given as one, at their mean, since the cell's shape and its k-points can split them, and can lower the point group too. Wavenumbers are harmonic unless they're called anharmonic, and are for each element's commonest isotope. Whether a mode shows in infrared absorption or Raman scattering isn't calculated. A light atom's force constants and own wavenumbers are with every other atom held, along its three principal axes, and aren't lines of a spectrum. Its quartiles are those of the wavenumbers among which its kinetic energy along that axis is shared once all atoms move. Inside the host's bands these are rough, since they rest mostly on the perfect crystal's force constants, and are no sharp lines. A small v is a vacancy.", "structure_in_r²SCAN": {"shape": "One C lies 0.64 Å from a 6-fold site of Al, with 3 O at 1.41 Å.", "point_group": "C3", "atoms_Å": {"C#1": "0.000 0.000 0.000", "O#2": "-0.631 1.230 0.263", "O#3": "1.381 -0.069 0.262", "O#4": "-0.750 -1.162 0.264"}, "largest_force_left_eV/Å": 0.01}, "electrons_in_r²SCAN": {"net_spin_μB": 1, "moments_in_the_atoms'_spheres_μB": {"C#1": 0.55}, "least_gap_within_one_spin_at_the_k_point_eV": 4.48, "energies_of_other_net_spins_above_it_unrelaxed_eV": {"3 μB": 7.34}}, "top_of_the_host's_phonon_bands_in_r²SCAN": "877 cm⁻¹, from the force constants of a perfect cell of 190 sites. Those lack the long-range field of the longest longitudinal optical waves, which may lie higher, or in a gap. Without that field a gap among the optical bands can also close, and a mode in it then isn't listed.", "local_modes": [{"r²SCAN_wavenumber_cm⁻¹": 1063, "degeneracy": 2, "split_in_this_cell_into_cm⁻¹": [1064, 1062], "lies": "21% above the host's phonon bands", "shares_of_its_kinetic_energy": {"C#1": 0.7, "O#2": 0.07, "O#3": 0.07, "O#4": 0.07}, "isotopes_in_r²SCAN": [{"change": "¹³C in place of ¹²C at C#1", "wavenumber_cm⁻¹": 1034, "shift_cm⁻¹": -29.0}], "by_method_cm⁻¹": {"r²SCAN": 1064, "HSE06": 1120, "PBEsol": 1074, "RPBE": 1055}, "methods'_range_as_%_of_their_mean": 6.0}], "light_atoms_in_r²SCAN": [{"atom": "C#1", "neighbours_Å": {"O#2": 1.407, "O#3": 1.408, "O#4": 1.408}, "principal_axes": [{"axis": "0.54 -0.84 0.00", "force_constant_eV/Å²": 38.5, "own_wavenumber_cm⁻¹": 934, "quartiles_cm⁻¹": [740, 1060, 1060]}, {"axis": "-0.84 -0.54 0.00", "force_constant_eV/Å²": 38.3, "own_wavenumber_cm⁻¹": 932, "quartiles_cm⁻¹": [740, 1060, 1060]}, {"axis": "0.00 0.00 1.00", "force_constant_eV/Å²": 14.9, "own_wavenumber_cm⁻¹": 581, "quartiles_cm⁻¹": [470, 570, 650]}]}], "bonds_by_method_Å": {"mean from C#1 to O#2, O#3 and O#4": {"r²SCAN": 1.408, "HSE06": 1.396, "PBEsol": 1.402, "RPBE": 1.41}}, "host_crystal": {"primitive_cell_Å": ["-4.7596 0.0000 0.0000", "2.3798 -4.1219 0.0000", "-2.3798 1.3740 4.3321"], "supercell_matrices": {"80 sites": [[-2, -2, 0], [-2, 0, 0], [0, 0, -2]]}}, "run_times": ["r²SCAN relaxation, force constants and local modes, in VASP, in the small cell (80 atoms): 2,041 s on 16 vCPUs (Intel Xeon).", "HSE06 relaxation and displacements, in VASP, in the small cell (80 atoms): 986 s on 32 vCPUs (Intel Xeon).", "PBEsol relaxation and displacements, in VASP, in the small cell (80 atoms): 480 s on 16 vCPUs (AMD EPYC).", "RPBE relaxation and displacements, in VASP, in the small cell (80 atoms): 617 s on 16 vCPUs (AMD EPYC).", "r²SCAN single point at another spin, in VASP, in the small cell (80 atoms): 307 s on 16 vCPUs (AMD EPYC)."]}